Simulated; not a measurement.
{"formula": "Sr5Pa5O18", "space_group": "P-1", "property": "orbital make-up of the electronic states", "method": {"name": "r²SCAN, with Löwdin's projections of the states", "program": "our DFT code", "known_error": "In our tests on 61 crystals, our DFT code and VASP agreed within 0.05 eV on a centre and 1 point on a share nine times in ten, but another choice of orbitals often changes a share by 10 to 60% of itself, and typically moves a centre by 0.1 eV, or by 0.3 for an early metal's d and 0.7 for a metal's p."}, "notes": ["Our DFT code projects the states on free atoms' orbitals, made orthogonal by Löwdin's method, and our own script averages over energy, so counts and shares are approximate.", "A shell's centre is the mean energy of the middle 80% of its filled states, over all its element's atoms, and its marks are the means around their 10% and 90% points. Its count includes its share of the bonds, so a formally empty shell has one too.", "What a shell has below the lowest energy that is counted, as in the 2s bands of N, O and F, is left out, so its count can be short.", "Energies are from the Fermi level, and states are counted down to −12 eV. A shell may have gaps between its marks, so its centre is a mean and needn't be a level. Weight in a distant band can pull a mark far out, and the centre too.", "In reality the 5f states of Pa are much changed by spin–orbit coupling and by correlation, which are left out, so their figures are only a rough guide.", "Densities of states are of both spins, and are converged to about 5%, except beside narrow peaks and in dips. Those at the Fermi level are averaged over about 0.1 eV, so beside a steep edge they take in its tail.", "The rest of the states lies in shells that aren't named, such as most elements' outer s, or in no orbital, as between the atoms. Most metals' empty p shells aren't projected on, so their neighbours' counts and shares take in part of that weight.", "The empty d shell of Sr is projected on for the shares, and not for the counts.", "The d shells of Sr and Pa are wide enough to take in part of the neighbours' states, so their weight in the filled states and at the Fermi level can be too high.", "The remaining notes are on the crystal's structure and ground state.", "Few compounds of Pa have been made, so a missing competing phase is likelier than usual.", "Without a U, r²SCAN can turn an insulating oxide or halide with moments into a metal.", "r²SCAN can give a metal moments that are too large, or that the real one lacks, and can choose the wrong order."], "caution": "The crystal's structure or ground state is in some doubt; see the notes after the results.", "structure": {"cell": {"a": 6.976, "b": 7.829, "c": 8.794, "alpha": 101.06, "beta": 97.88, "gamma": 107.23}, "sites": [["Sr", "1a", 0, 0, 0], ["Sr", "2i", 0.2024, 0.3982, 0.4183], ["Sr", "2i", 0.4072, 0.806, 0.8046], ["Pa", "1c", 0, 0.5, 0], ["Pa", "2i", 0.2104, 0.9243, 0.4157], ["Pa", "2i", 0.3706, 0.3008, 0.8061], ["O", "2i", 0.0021, 0.2643, 0.8225], ["O", "2i", 0.0222, 0.6733, 0.8504], ["O", "2i", 0.1395, 0.1513, 0.577], ["O", "2i", 0.1758, 0.7146, 0.5304], ["O", "2i", 0.2469, 0.1089, 0.2778], ["O", "2i", 0.3347, 0.1001, 0.9295], ["O", "2i", 0.3349, 0.5567, 0.008], ["O", "2i", 0.4544, 0.4983, 0.6847], ["O", "2i", 0.5025, 0.8939, 0.3505]], "relaxed_in": "r²SCAN", "starting_structure": "a guess, made by putting other elements into another crystal's structure, and relaxing or resizing it with learned potentials"}, "values": {"filled_shells": {"Pa 6d": {"electrons_per_atom": 1.6, "centre_eV": -2.87, "lower_mark_eV": -3.8, "upper_mark_eV": -1.6}, "Pa 5f": {"electrons_per_atom": 1.5, "centre_eV": -1.46, "lower_mark_eV": -2.7, "upper_mark_eV": -0.3}, "O 2p": {"electrons_per_atom": 4.7, "centre_eV": -1.81, "lower_mark_eV": -3.3, "upper_mark_eV": -0.5}}, "states_at_the_fermi_level_per_eV_per_atom": 0.3, "mean_states_per_eV_per_atom_in_ranges_from_the_fermi_level": {"−1.5 to 0 eV": 0.95, "−0.3 to 0 eV": 0.68, "0 to 0.3 eV": 0.12, "0 to 1.5 eV": 0.024}, "shares_at_the_fermi_level_percent": {"O 2p": 76, "Pa 5f": 13, "Sr 4d": 2, "Pa 6d": 1, "the rest": 8}, "states_at_the_fermi_level_per_eV_per_atom_of_its_element": {"Sr 4d": 0.028, "Pa 6d": 0.01, "Pa 5f": 0.22, "O 2p": 0.35}}, "ground_state": {"method": "r²SCAN", "program": "our DFT code", "energy_above_hull_meV_per_atom": 9, "magnetic_order": "ferromagnetic", "kind_of_order_is_decided_in_this_method": false}, "notes_on_the_results": {"notes": ["Within 1.5 eV of the Fermi level the density of states, per eV and atom and averaged over about 0.1 eV, is highest (1.32) at the lower end of that range. Within 1.5 eV of the Fermi level it is lowest (0.000) at the upper end of that range.", "The remaining notes are on the crystal's structure and ground state.", "The magnetic order is undecided, since the lowest states are too close to rank with confidence.", "The ground state's Fermi level lies about 0.2 eV below a gap of about 3.4 eV, with 1 hole between them for every 28 atoms. A functional without exact exchange, or a high symmetry, can spread out a carrier that the real crystal traps.", "Spin–orbit coupling takes the ground state's largest spin moment from 0.18 to 0.12 μB."]}, "run_times": {"this_property": ["Our DFT code, r²SCAN single point with density of states, 2 runs (28 atoms, 150 k-points, 720-point k-mesh for the density of states, spin-polarised): 9.9 to 14 min each on 16 vCPUs (Intel Xeon).", "Of these, the runs added for the analysis of the shells (methods run: r²SCAN) used 2.6 vCPU-hours.", "Of these, the runs added for the analysis of the Fermi level (methods run: r²SCAN) used 3.8 vCPU-hours.", "A calculation may also rest on runs that weren't added for it."]}}